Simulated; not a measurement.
{"material": "I4/mmm La₂O₂Te(101) on F-43m AlAs(110)", "family": "junctions of semiconductors and insulators", "design": {"substrate": "AlAs", "film": "La2O2Te", "fit": 1}, "method": "One abrupt interface between two stoichiometric slabs in vacuum, at 0 K, with the film strained to the substrate. Indices are on the axes of each space group's standard setting. Each crystal was relaxed beforehand in r²SCAN+rVV10 in VASP. The learned potential PET-MAD ranked its faces and endings, and with D3 chose the arrangement, and but for magnetic metals and some other magnets set the film's thinning and inner displacements and each slab's far face, which DFT holds as they are. r²SCAN+rVV10 in our DFT code (PAW, 480 eV, dipole correction) relaxed up to 6 Å on each side of the interface, and the same atoms of each slab alone, for up to three pairs of endings. The values are those of the pair with the highest work of separation less the cost of its two cuts, which is the potential's less what the bare slabs gain in DFT. Band edges are those of the unstrained bulk crystals in HSE06, plus any spin–orbit shift from r²SCAN in VASP, lined up by the atoms' potentials in each slab's middle, and followed to the interface along any field there.", "check_against_measurements": {"summary": "The valence offsets were compared with published measurements on 103 pairs, whatever face was measured, and the conduction offsets on 40, many of them derived from measured gaps. They were 0.91 and 0.93 eV off (root mean square). Half of the valence offsets were within 0.38 eV, but 19 missed by over 1 eV, and the worst by 3.9 eV. Sorted afterwards, those with a face that is said to be made neutral by a partly filled plane, or with a warning of a field, did no better than predicting no change, and those with a gap of over 6 eV were about 1.2 eV off. The work and the dipole are unchecked. About a fifth of the library was added after this comparison: most of its magnets, ordered alloys and semimetals, every crystal of over 24 atoms, and those with Pr, Nd or a noble gas.", "properties": {"valence offset": {"bar": "missed, with a mean error in a change of 0.92 eV, against a bar of 0.35 and 1.76 for predicting no change", "least_change_taken_as_resolved": "0.95 eV"}, "conduction offset": {"bar": "missed, with a mean error in a change of 0.70 eV, against a bar of 0.35 and 1.42 for predicting no change", "least_change_taken_as_resolved": "0.95 eV"}}}, "known_limit": "Our DFT code often warns that a k-mesh, which is shifted off Γ, lacks the crystal's symmetry. For 107 bulk crystals with that warning, the HSE06 gaps were within 0.1 eV of VASP's. Its effect on the slabs is untested.", "warnings": ["Nothing tests how far the two crystals would react in time, or whether this interface could be grown. Other faces, endings or oxygen contents can give very different values."], "caution": "Some of these results are doubtful; see the notes after them.", "substrate": {"formula": "AlAs", "space_group": "F-43m", "lattice_lengths_A": [5.667, 5.667, 5.667], "face": "(110)", "cells_in_the_ending": 1, "outer_planes_before_relaxing": "AlAs, AlAs at 2.0 Å", "on_the_relaxed_bare_face": "each element's outermost atom lies at a depth of 0.0 Å for As and 0.7 Å for Al", "hse06_gap_eV": 1.98, "r2scan_rvv10_gap_without_spin_orbit_coupling_eV": 1.76, "spin_orbit_coupling_included": true, "bare_ionisation_energy_eV": 5.74, "bare_electron_affinity_eV": 3.76}, "film": {"formula": "La2O2Te", "space_group": "I4/mmm", "lattice_lengths_A": [4.113, 4.113, 13.07], "face": "(101)", "cells_in_the_ending": 1, "outer_planes_before_relaxing": "La, O at 0.4 Å, Te at 1.3 Å, O at 2.3 Å", "on_the_relaxed_bare_face": "each element's outermost atom lies at a depth of 0.0 Å for La, 0.1 Å for O and 1.1 Å for Te", "note": "The lattice lengths are the unstrained crystal's, and the bare levels the strained film's.", "hse06_gap_eV": 2.62, "r2scan_rvv10_gap_without_spin_orbit_coupling_eV": 2.46, "spin_orbit_coupling_included": true, "bare_ionisation_energy_eV": 3.06, "bare_electron_affinity_eV": 0.45}, "fit": "4 cells of La₂O₂Te(101) on 5 of AlAs(110), with [11-1] along [1-1-2], in 113.6 Å² and 190 atoms; the film is strained by +3.8% and −3.0% in the plane and +0.0% along its normal", "values": {"valence_offset_eV": 1.6, "conduction_offset_eV": 2.24, "work_of_separation_J_per_m2": 0.37, "shortest_distance_across_A": 3.15, "interface_dipole_eV": -1.08, "alignment": "staggered (type II), with the lower conduction edge in AlAs and the higher valence edge in La₂O₂Te"}, "standard_errors": {}, "definitions": {"valence_offset_eV": "The film's valence edge less the substrate's.", "conduction_offset_eV": "The film's conduction edge less the substrate's.", "work_of_separation_J_per_m2": "The energy to part the interface into two relaxed slabs, with the film still strained.", "shortest_distance_across_A": "The shortest distance between an atom of the substrate and one of the film.", "interface_dipole_eV": "How far joining raises the film's levels against the substrate's, from where a common vacuum level puts them."}, "search": ["the learned potential PET-MAD, with D3's dispersion, relaxed 32 placings, and has a work of separation of 0.46 J/m² for this one", "AlAs ends, before relaxing and in one cell of its face, in AlAs, AlAs at 2.0 Å", "La₂O₂Te ends, before relaxing and in one cell of its face, in La, O at 0.4 Å, Te at 1.3 Å, O at 2.3 Å"], "other_endings": [], "bonding": "shortest distance across 3.15 Å (La–As, the film's atom first); contacts within 1.17 times their covalent radii and 0.7 Å of both atoms' shortest: La–As 3.5 per nm² at 3.15–3.76 Å", "structure": {"cell_A": [[4.007, 5.667, 0.0], [-12.022, 11.334, 0.0], [0.0, 0.0, 50.4]], "symbols": "Al As Al As Al As Al As Al As Al As Al As Al As Al As Al As Al As Al As Al As Al As Al As Al As Al As Al As Al As Al As Al As Al As Al As Al As Al As Al As Al As Al As Al As Al As Al As Al As Al As Al As Al As Al As Al As Al As Al As Al As Al As Al As Al As Al As Al As La O Te O La La O Te O La La O Te O La La O Te O La La O Te O La La O Te O La La O Te O La La O Te O La La O Te O La La O Te O La La O Te O La La O Te O La La O Te O La La O Te O La La O Te O La La O Te O La La O Te O La La O Te O La La O Te O La La O Te O La", "substrate_atoms": 90, "positions_from_the_learned_potential_A": [[-8.02, 10.91, 7.27], [-10.02, 9.75, 6.59], [-6.01, 14.18, 8.71], [-8.02, 12.76, 8.83], [-8.01, 11.32, 10.83], [-10.02, 9.89, 10.79], [-6.01, 14.17, 12.81], [-8.01, 12.75, 12.81], [-8.01, 11.33, 14.82], [-10.02, 9.92, 14.82], [-6.01, 14.17, 16.82], [-8.01, 12.75, 16.82], [-8.02, 11.34, 18.79], [-10.02, 9.92, 18.85], [-6.01, 14.18, 20.85], [-8.04, 12.82, 20.78], [-8.06, 10.99, 22.29], [-10.03, 9.77, 22.98], [-4.01, 5.24, 7.27], [-2.01, 9.75, 6.59], [-2.0, 8.52, 8.71], [-4.01, 7.09, 8.83], [-4.01, 5.65, 10.83], [-2.0, 9.89, 10.79], [-2.0, 8.5, 12.81], [-4.01, 7.08, 12.81], [-4.01, 5.67, 14.82], [-2.0, 9.92, 14.82], [-2.0, 8.5, 16.82], [-4.01, 7.08, 16.82], [-4.0, 5.64, 18.78], [-2.0, 9.89, 18.85], [-1.99, 8.48, 20.87], [-3.98, 7.05, 20.82], [-3.95, 5.24, 22.41], [-1.99, 9.79, 22.97], [-4.01, 10.91, 7.27], [-6.01, 9.75, 6.59], [-6.01, 8.52, 8.71], [-4.01, 12.76, 8.83], [-4.01, 11.32, 10.83], [-6.01, 9.89, 10.79], [-6.01, 8.5, 12.81], [-4.01, 12.75, 12.81], [-4.01, 11.33, 14.82], [-6.01, 9.92, 14.82], [-6.01, 8.5, 16.82], [-4.01, 12.75, 16.82], [-4.0, 11.31, 18.77], [-6.01, 9.91, 18.83], [-5.97, 8.47, 20.81], [-4.0, 12.78, 20.77], [-3.97, 10.98, 22.33], [-6.01, 9.82, 22.85], [-8.02, 16.57, 7.27], [2.0, 4.08, 6.59], [2.0, 2.85, 8.71], [-0.0, 1.43, 8.83], [-8.01, 16.99, 10.83], [2.0, 4.22, 10.79], [2.0, 2.83, 12.81], [0.0, 1.42, 12.81], [0.0, 0.0, 14.82], [2.0, 4.25, 14.82], [-10.02, 14.17, 16.82], [0.0, 1.42, 16.82], [-0.01, 0.01, 18.79], [2.0, 4.25, 18.85], [1.98, 2.91, 20.92], [-0.01, 1.46, 20.81], [-8.07, 16.59, 22.31], [2.01, 4.06, 23.14], [-0.0, 5.24, 7.27], [-2.01, 4.08, 6.59], [-2.0, 2.85, 8.71], [-0.0, 7.09, 8.83], [0.0, 5.65, 10.83], [-2.0, 4.22, 10.79], [-2.0, 2.83, 12.81], [-0.0, 7.08, 12.81], [0.0, 5.67, 14.82], [-2.0, 4.25, 14.82], [-2.0, 2.83, 16.82], [0.0, 7.08, 16.82], [-0.0, 5.66, 18.79], [-2.0, 4.22, 18.86], [-2.03, 2.85, 20.91], [0.0, 7.06, 20.84], [0.01, 5.2, 22.39], [-1.98, 4.04, 23.1], [-4.89, 6.47, 43.81], [-3.19, 4.89, 43.65], [-2.17, 8.11, 42.82], [-5.11, 5.83, 41.71], [-3.48, 4.06, 41.48], [-0.54, 6.03, 40.08], [-2.92, 5.67, 39.79], [-1.82, 9.11, 38.82], [-0.73, 5.49, 37.83], [-3.09, 5.16, 37.49], [-0.18, 7.12, 36.22], [-2.54, 6.8, 35.88], [-1.46, 10.26, 34.89], [-0.37, 6.64, 33.91], [-2.73, 6.31, 33.57], [0.18, 8.27, 32.29], [-2.18, 7.94, 31.95], [-5.11, 5.74, 30.97], [0.01, 7.77, 30.0], [-2.37, 7.41, 29.69], [-3.46, 3.69, 28.27], [-1.82, 9.0, 28.08], [-4.73, 6.68, 26.94], [0.27, 8.54, 26.15], [-2.05, 8.36, 25.92], [-0.88, 5.05, 43.81], [0.81, 3.47, 43.65], [1.84, 6.7, 42.82], [-1.1, 4.42, 41.71], [0.53, 2.64, 41.48], [-8.55, 15.95, 40.08], [1.09, 4.25, 39.79], [-1.82, 2.03, 38.82], [-8.75, 15.4, 37.83], [0.92, 3.75, 37.49], [3.82, 5.7, 36.22], [1.46, 5.38, 35.88], [-1.46, 3.18, 34.89], [3.64, 5.22, 33.91], [1.28, 4.89, 33.57], [0.18, 1.18, 32.29], [1.82, 6.53, 31.95], [-1.1, 4.33, 30.97], [0.0, 0.7, 30.01], [1.65, 6.01, 29.66], [0.57, 2.28, 28.27], [-1.8, 1.94, 28.03], [-0.69, 5.32, 26.97], [0.3, 1.48, 26.11], [2.01, 7.07, 25.84], [-8.9, 14.97, 43.81], [-7.2, 13.39, 43.65], [-10.18, 10.95, 42.82], [-9.12, 14.33, 41.71], [-7.48, 12.56, 41.48], [-8.55, 8.86, 40.08], [-6.92, 14.17, 39.79], [-9.84, 11.95, 38.82], [-8.75, 8.32, 37.83], [-7.09, 13.66, 37.49], [-8.2, 9.95, 36.22], [-6.55, 15.3, 35.88], [-9.47, 13.09, 34.89], [-8.38, 9.47, 33.91], [-6.73, 14.81, 33.57], [-7.84, 11.1, 32.29], [-10.2, 10.78, 31.95], [-9.11, 14.24, 30.97], [-8.01, 10.6, 30.03], [-10.39, 10.25, 29.68], [-7.46, 12.19, 28.29], [-9.82, 11.86, 28.08], [-8.72, 15.29, 27.06], [-7.74, 11.35, 26.14], [-10.03, 11.21, 25.91], [-4.89, 13.55, 43.81], [-3.19, 11.97, 43.65], [-6.18, 9.53, 42.82], [-5.11, 12.92, 41.71], [-3.48, 11.14, 41.48], [-4.54, 7.45, 40.08], [-6.92, 7.09, 39.79], [-5.83, 10.53, 38.82], [-4.74, 6.9, 37.83], [-3.09, 12.25, 37.49], [-4.19, 8.53, 36.22], [-6.55, 8.21, 35.88], [-5.47, 11.68, 34.89], [-4.38, 8.05, 33.91], [-6.73, 7.73, 33.57], [-3.83, 9.68, 32.29], [-6.19, 9.36, 31.95], [-5.11, 12.83, 30.97], [-4.0, 9.17, 30.02], [-6.39, 8.83, 29.71], [-3.46, 10.77, 28.28], [-5.82, 10.43, 28.13], [-4.75, 13.85, 27.14], [-3.78, 9.91, 26.19], [-6.08, 9.69, 25.98]], "relaxed_positions_A": [[-8.02, 10.91, 7.27], [-10.02, 9.75, 6.59], [-6.01, 14.18, 8.71], [-8.02, 12.76, 8.83], [-8.01, 11.32, 10.83], [-10.02, 9.89, 10.79], [-6.01, 14.17, 12.81], [-8.01, 12.75, 12.81], [-8.01, 11.33, 14.82], [-10.02, 9.92, 14.82], [-6.01, 14.17, 16.82], [-8.01, 12.75, 16.82], [-8.02, 11.34, 18.81], [-10.02, 9.92, 18.83], [-6.01, 14.2, 20.86], [-8.04, 12.83, 20.8], [-8.03, 11.0, 22.36], [-10.01, 9.76, 22.98], [-4.01, 5.24, 7.27], [-2.01, 9.75, 6.59], [-2.0, 8.52, 8.71], [-4.01, 7.09, 8.83], [-4.01, 5.65, 10.83], [-2.0, 9.89, 10.79], [-2.0, 8.5, 12.81], [-4.01, 7.08, 12.81], [-4.01, 5.67, 14.82], [-2.0, 9.92, 14.82], [-2.0, 8.5, 16.82], [-4.01, 7.08, 16.82], [-3.99, 5.64, 18.81], [-2.0, 9.89, 18.84], [-1.98, 8.48, 20.88], [-3.98, 7.05, 20.84], [-3.96, 5.27, 22.51], [-2.0, 9.78, 22.96], [-4.01, 10.91, 7.27], [-6.01, 9.75, 6.59], [-6.01, 8.52, 8.71], [-4.01, 12.76, 8.83], [-4.01, 11.32, 10.83], [-6.01, 9.89, 10.79], [-6.01, 8.5, 12.81], [-4.01, 12.75, 12.81], [-4.01, 11.33, 14.82], [-6.01, 9.92, 14.82], [-6.01, 8.5, 16.82], [-4.01, 12.75, 16.82], [-3.99, 11.31, 18.8], [-6.01, 9.91, 18.82], [-5.97, 8.47, 20.81], [-4.0, 12.78, 20.78], [-3.97, 11.01, 22.4], [-6.0, 9.81, 22.83], [-8.02, 16.57, 7.27], [2.0, 4.08, 6.59], [2.0, 2.85, 8.71], [-0.0, 1.43, 8.83], [-8.01, 16.99, 10.83], [2.0, 4.22, 10.79], [2.0, 2.83, 12.81], [0.0, 1.42, 12.81], [0.0, 0.0, 14.82], [2.0, 4.25, 14.82], [-10.02, 14.17, 16.82], [0.0, 1.42, 16.82], [-0.01, 0.01, 18.82], [2.0, 4.24, 18.85], [1.98, 2.93, 20.96], [-0.01, 1.46, 20.83], [-8.05, 16.59, 22.36], [2.03, 4.07, 23.18], [-0.0, 5.24, 7.27], [-2.01, 4.08, 6.59], [-2.0, 2.85, 8.71], [-0.0, 7.09, 8.83], [0.0, 5.65, 10.83], [-2.0, 4.22, 10.79], [-2.0, 2.83, 12.81], [0.0, 7.08, 12.81], [0.0, 5.67, 14.82], [-2.0, 4.25, 14.82], [-2.0, 2.83, 16.82], [0.0, 7.08, 16.82], [-0.0, 5.66, 18.82], [-2.0, 4.21, 18.86], [-2.03, 2.86, 20.94], [0.0, 7.04, 20.87], [-0.0, 5.19, 22.49], [-2.0, 4.01, 23.13], [-4.89, 6.47, 43.81], [-3.2, 4.89, 43.64], [-2.18, 8.11, 42.82], [-5.12, 5.84, 41.71], [-3.48, 4.06, 41.47], [-0.54, 6.03, 40.07], [-2.92, 5.67, 39.79], [-1.83, 9.11, 38.82], [-0.74, 5.49, 37.83], [-3.09, 5.16, 37.49], [-0.19, 7.12, 36.22], [-2.55, 6.8, 35.88], [-1.47, 10.26, 34.89], [-0.38, 6.64, 33.91], [-2.73, 6.31, 33.57], [0.17, 8.27, 32.29], [-2.19, 7.95, 31.95], [-5.11, 5.74, 30.97], [0.0, 7.77, 29.98], [-2.37, 7.42, 29.69], [-3.45, 3.7, 28.26], [-1.82, 9.02, 28.06], [-4.73, 6.68, 26.88], [0.27, 8.57, 26.1], [-2.04, 8.39, 25.91], [-0.89, 5.05, 43.81], [0.81, 3.47, 43.64], [1.83, 6.7, 42.82], [-1.11, 4.42, 41.71], [0.53, 2.64, 41.47], [-8.56, 15.95, 40.07], [1.09, 4.25, 39.79], [-1.83, 2.03, 38.82], [-8.75, 15.41, 37.83], [0.91, 3.75, 37.49], [3.82, 5.7, 36.22], [1.46, 5.38, 35.88], [-1.47, 3.18, 34.89], [3.63, 5.22, 33.91], [1.28, 4.9, 33.57], [0.17, 1.18, 32.29], [1.82, 6.53, 31.95], [-1.11, 4.33, 30.97], [-0.0, 0.7, 29.98], [1.65, 6.01, 29.66], [0.57, 2.28, 28.25], [-1.8, 1.95, 28.0], [-0.69, 5.33, 26.89], [0.31, 1.47, 26.04], [2.01, 7.07, 25.84], [-8.9, 14.97, 43.81], [-7.21, 13.39, 43.64], [-10.19, 10.95, 42.82], [-9.12, 14.34, 41.71], [-7.49, 12.56, 41.47], [-8.56, 8.87, 40.07], [-6.93, 14.17, 39.79], [-9.84, 11.95, 38.82], [-8.75, 8.32, 37.83], [-7.1, 13.66, 37.49], [-8.21, 9.95, 36.22], [-6.56, 15.3, 35.88], [-9.48, 13.1, 34.89], [-8.39, 9.47, 33.91], [-6.74, 14.81, 33.57], [-7.84, 11.1, 32.29], [-10.2, 10.78, 31.95], [-9.12, 14.24, 30.97], [-8.02, 10.61, 30.0], [-10.39, 10.25, 29.69], [-7.45, 12.2, 28.27], [-9.82, 11.87, 28.06], [-8.75, 15.31, 27.06], [-7.74, 11.35, 26.07], [-10.04, 11.19, 25.93], [-4.89, 13.56, 43.81], [-3.2, 11.97, 43.64], [-6.18, 9.53, 42.82], [-5.12, 12.92, 41.71], [-3.48, 11.14, 41.47], [-4.55, 7.45, 40.07], [-6.93, 7.09, 39.79], [-5.83, 10.53, 38.82], [-4.74, 6.91, 37.83], [-3.09, 12.25, 37.49], [-4.2, 8.53, 36.22], [-6.56, 8.21, 35.88], [-5.47, 11.68, 34.89], [-4.38, 8.05, 33.91], [-6.74, 7.73, 33.57], [-3.84, 9.68, 32.29], [-6.2, 9.36, 31.95], [-5.11, 12.83, 30.97], [-4.01, 9.17, 29.99], [-6.4, 8.83, 29.71], [-3.46, 10.79, 28.28], [-5.83, 10.44, 28.1], [-4.76, 13.84, 27.07], [-3.77, 9.94, 26.14], [-6.07, 9.7, 25.98]], "largest_force_eV_per_A": 0.068}, "notes_on_the_results": {"warnings": ["The slab of La₂O₂Te carries a field, by which its levels are put 0.15 eV higher at the interface than in its middle. The values are less sure for that.", "The joined cell has next to no gap in r²SCAN, so the offsets depend on how the states there are filled."]}, "run_times": ["structure search with the learned potential PET-MAD and D3 (190 atoms): 254 s on 16 vCPUs (Intel Xeon).", "r²SCAN+rVV10 potentials and edges of a bulk crystal in our DFT code, 2 runs (2 to 5 atoms): 4 to 6 s each on 16 vCPUs (AMD EPYC).", "HSE06 band edges of a bulk crystal in our DFT code, 2 runs (2 to 5 atoms): 6 to 17 s each on 16 vCPUs (AMD EPYC, Intel Xeon).", "r²SCAN+rVV10 relaxation of a slab in our DFT code, 3 runs (90 to 190 atoms): 38 to 580 s each on 16 vCPUs (AMD EPYC).", "r²SCAN+rVV10 single point of a slab in our DFT code, 3 runs (90 to 190 atoms): 59 to 419 s each on 16 vCPUs (AMD EPYC, Intel Xeon)."]}